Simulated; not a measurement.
{"title": "Electromigration barriers: the Ru interstitial in Ru2Al3", "crystal": {"formula": "Ru2Al3", "structure": "Os2Al3 type", "space group": "I4/mmm (139)", "r²SCAN conventional cell's edges in Å, and its angles": [3.077, 3.077, 14.286, 90.0, 90.0, 90.0]}, "method": "Plane-wave PAW DFT in our DFT code, in a periodic cell of 125 sites, at the perfect crystal's lattice at 0 K, with no spin–orbit coupling or zero-point energy. The learned potential PET-MAD proposed the starting structures, and gives none of the values. Structures and vibrations are r²SCAN's, without spin, with 0.25 eV of Gaussian smearing and k-points about 0.24 Å⁻¹ apart. Energies are single points on an interpolated mesh that is three times as fine, extrapolated from 0.15 eV of smearing to none, each with a search for lower electronic and magnetic states at 0.41 Å⁻¹. PBEsol and RPBE take those structures, scaled to their own volumes of the crystal. The smooth cutoff's middle is 450 eV in r²SCAN and 360 eV in the others. Each energy is corrected to zero pressure, by r²SCAN's stress and bulk modulus. The vibrations of the saddle of hop 1 were run separately, in 8 minutes on an H100, and aren't among its listed runs.", "lab_check": "This method missed its lab check. The main method differed from the measured values of 12 energies of vacancies' formation and migration by 12% on average; 5 elements' activation energies of self-diffusion by 3% on average; 5 elements' diffusion coefficients at high temperatures by a factor of 6.9 on average (all too low); 7 tracers' activation energies in compounds by 27% on average (5 too high); and 4 tracers' diffusion coefficients in compounds by a factor of 110 on average (all too low). Those are in Al, Co, Cu, Mo, MoSi2, Ni2Si, Ni3Al, NiAl, TiAl and W, and we found no firm value for Ru, Rh or Ir. Only the compounds' tracers were outside our limits. Compounds were taken as exactly stoichiometric, though a slight excess of one element can move their energies by more than these misses.", "our_tests": "In r²SCAN, in five or six crystals of high symmetry, cells of over twice the size moved 24 single defects' formation energies by 2% on average (0.13 eV at most), and 10 vacancies' barriers by 2% (0.08 eV). One of those cells' 9 searches for an interstitial missed its lowest form, by 0.2 eV. Denser k-points moved such energies by under 1% on average, and prefactors by up to threefold. A second search, on another potential, repeated 20 of 20 defects' barriers, and VASP's single points differed on 13 by under 1% on average (0.04 eV at most). A search can still miss a lower form or route. ", "about": "As this defect travels it carries 1 Ru atom with it. A migration barrier is the highest saddle of the lowest route found on which the defect advances without end, over the lowest form that has the same atoms, which needn't lie on that route. How much it carries depends on its number too, so the activation energy adds its formation energy, with atoms taken from or given to the bulk. That is an effective energy at 300 °C, with the chemical potentials that the bulk's single defects set at the exact composition. Rates are from classical harmonic transition-state theory, with the forms in equilibrium with each other, and are poor for barriers under about 0.15 eV. All methods use r²SCAN's vibrations of all the free atoms, in which any mode under 1.0 THz counts as that, but for a saddle's unstable one. Diffusion is that of a walk on the listed hops. A hop with no prefactor of its own takes that of r²SCAN's limiting one, and a form with no vibrations of its own takes the entropy of r²SCAN's lowest. The walk's count of parallel paths can be threefold off. The temperatures stand for a working chip, an accelerated test and the hottest step in making its wiring, at zero pressure. The current's force isn't calculated here. Lengths are in Å, volumes in Å³, charges in e and moments in μB. Bader charges are rough, and are left out where the program found their basins unstable.", "search": {"about": "The potential tried the extra atom's hops, alone and in exchange with a neighbour. The defect could have at most two further misplaced atoms or empty sites, within about 5 Å. It sought no saddle over 7 eV. r²SCAN screened the likely hops by single points, and refined the lowest routes by climbing-image elastic bands.", "on the potential": {"forms": 9, "elastic bands": 545}, "in r²SCAN": {"single points": 19, "relaxations": 5, "elastic bands": 5}}, "effective formation energy of its lowest form, eV": {"r²SCAN": 6.37, "PBEsol": 6.12, "RPBE": 5.72, "spread": "0.65 eV, or 11% of their mean size"}, "supercell": [[-7.6927, -7.6927, -7.143], [-7.6927, 7.6927, -7.143], [7.6927, -7.6927, -7.143]], "perfect crystal, in r²SCAN": {"Al": {"mean Bader charge": 1.98, "mean Bader volume": 5.53}, "Ru": {"mean Bader charge": -2.96, "mean Bader volume": 25.5}}, "forms, with energies over each method's lowest": [{"form": 1, "energy, eV": {"r²SCAN": 0.0, "PBEsol": 0.0, "RPBE": 0.0}, "in r²SCAN": {"parts": [{"part": "Ru interstitial", "neighbours": {"Al": "1 at 2.17, 2 at 2.21, 1 at 2.59, 1 at 2.74", "Ru": "1 at 2.33"}}], "other atoms far off any site, with that distance": [["Al", 0.63], ["Ru", 0.61]], "structure": {"elements, in order": "Al75Ru51", "positions": [[-3.0673, -9.2398, -14.288], [-3.0858, -9.2112, -17.0588], [-3.072, -9.2242, -11.5207], [-6.0189, -6.0048, -14.2335], [-6.1789, -6.2217, -17.0197], [-6.1606, -6.1564, -11.488], [-4.5532, -7.6928, -7.2051], [-4.6028, -7.6923, -9.9419], [-12.2932, -0.0007, -11.5704], [-3.0681, -6.1457, -14.2875], [-3.0864, -6.1747, -17.0585], [-3.0713, -6.1602, -11.5201], [-1.5363, -7.6928, -7.1455], [-1.5284, -7.6928, -9.9182], [-9.2213, 0.0, -11.5175], [1.5465, -7.6931, -7.1408], [1.5385, -7.6933, -9.9086], [-6.1412, 0.0004, -11.502], [4.6196, -7.6932, -7.1421], [4.6024, -7.6935, -9.9064], [-3.0379, 0.0019, -11.4764], [-9.2205, -3.0586, -14.265], [-9.2305, -3.0542, -17.0617], [-9.2286, -3.0626, -11.4987], [-7.7149, -4.5952, -7.1744], [-7.6973, -4.605, -9.9262], [0.0487, -12.3343, -11.5387], [-6.1468, -3.0692, -14.2815], [-6.1624, -3.0794, -17.0594], [-6.1558, -3.0669, -11.5096], [-4.5889, -4.6023, -7.1583], [-4.6277, -4.6303, -9.9319], [-4.6167, -4.6268, -4.3454], [-3.0768, -3.0739, -14.3111], [-3.087, -3.0814, -17.0676], [-3.132, -3.1287, -11.6127], [-1.5288, -4.634, -7.1227], [-1.5358, -4.6361, -9.9184], [-1.5364, -4.6302, -4.3558], [1.5468, -4.6255, -7.1384], [1.5318, -4.6158, -9.9159], [1.536, -4.625, -4.3667], [4.6154, -4.6174, -7.1719], [4.6064, -4.612, -9.9261], [4.5562, -4.5594, -4.4791], [-7.689, -1.5426, -7.1451], [-7.6855, -1.5326, -9.9058], [0.0059, -9.2305, -11.5213], [-4.6315, -1.542, -7.1198], [-4.6207, -1.5564, -9.8909], [-4.6248, -1.54, -4.361], [-1.636, -1.6432, -7.094], [-1.7646, -1.9426, -9.9075], [-1.5667, -1.5625, -4.3362], [1.6768, -1.6902, -7.091], [1.5095, -1.4723, -9.8773], [1.5315, -1.5354, -4.3447], [-7.6895, 1.5426, -7.1448], [-7.6861, 1.533, -9.9055], [0.0057, -6.1552, -11.5211], [-4.632, 1.5408, -7.1188], [-4.6226, 1.5591, -9.8897], [-4.6241, 1.5385, -4.3608], [-1.6354, 1.6414, -7.0952], [-1.7855, 1.958, -9.9121], [-1.5665, 1.562, -4.3363], [-0.0189, 0.0005, -0.1848], [-0.029, 0.0002, -2.82], [0.3583, 0.0006, -12.0378], [-7.7155, 4.5963, -7.1734], [-7.698, 4.6053, -9.9256], [0.0508, -3.0559, -11.5402], [-4.5921, 4.6055, -7.1558], [-4.6288, 4.6315, -9.931], [-4.6168, 4.6264, -4.3443], [-10.7532, -1.5387, -12.7728], [-3.0704, -9.2266, -8.6736], [-6.041, -6.0634, -20.0897], [-6.1556, -6.1558, -8.7086], [-4.6209, -7.6925, -12.7756], [-4.6248, -7.6939, -15.7678], [-10.7534, 1.5384, -12.773], [-3.0697, -6.1575, -8.674], [-1.534, -7.6924, -12.7762], [-9.2298, 0.0, -8.6567], [1.5347, -7.6931, -12.769], [-6.148, 0.0003, -8.6457], [-3.0805, -0.0007, -5.6228], [-3.0835, 0.0014, -8.6069], [-1.5307, -10.7724, -12.7761], [-9.2382, -3.0675, -8.669], [-7.6948, -4.6084, -12.7599], [-7.6938, -4.6327, -15.7855], [1.5377, -10.7715, -12.7684], [-6.1588, -3.0819, -8.6572], [-4.6143, -4.6087, -12.7674], [-4.618, -4.6166, -15.8214], [-3.0886, -3.0935, -5.5923], [-3.1471, -3.154, -8.5642], [-1.5308, -4.6117, -12.7754], [-9.2394, 3.0675, -8.6681], [1.5386, -4.6155, -12.7689], [-6.1602, 3.0829, -8.6563], [-3.0882, 3.0929, -5.5912], [-3.1524, 3.1591, -8.5562], [-7.6781, -1.5322, -12.7719], [0.0025, -9.2358, -8.6555], [-4.598, -1.5229, -12.7625], [3.0668, -9.2362, -8.6511], [-1.4933, -1.5249, -12.7656], [-1.5535, -1.5525, -1.5178], [1.6506, -1.6289, -12.9438], [1.5363, -1.5359, -1.565], [-7.6785, 1.5321, -12.7715], [0.0026, -6.1515, -8.6556], [-4.5992, 1.5237, -12.7643], [3.0675, -6.151, -8.6516], [-1.4955, 1.5289, -12.7718], [-1.5532, 1.5522, -1.5196], [-0.0441, 0.0, -5.5606], [-0.7818, 0.017, -10.1963], [-0.0022, -3.0841, -5.6162], [0.0037, -3.065, -8.6377], [3.0766, -3.0822, -5.6256], [3.0761, -3.0776, -8.6794], [0.1586, -0.0062, 6.2255]]}}}, {"form": 2, "energy, eV": {"r²SCAN": 0.18, "PBEsol": 0.17, "RPBE": 0.16}, "in r²SCAN": {"parts": [{"part": "Ru interstitial", "neighbours": {"Al": "1 at 2.19, 2 at 2.49", "Ru": "2 at 2.21"}}], "other atoms far off any site, with that distance": [["Al", 0.65]]}}], "hops, with energies likewise": [{"hop": 1, "from form": 1, "to form": 1, "moves": ["Ru goes 1.11 Å along about ⟨1-10⟩"], "saddle, eV": {"r²SCAN": 0.11, "PBEsol": 0.14, "RPBE": 0.14}, "r²SCAN Vineyard prefactor from form 1, THz": 3.4}, {"hop": 2, "from form": 1, "to form": 1, "moves": ["Ru goes 1.47 Å"], "saddle, eV": {"r²SCAN": 0.26, "PBEsol": 0.27, "RPBE": 0.29}, "r²SCAN Vineyard prefactor from form 1, THz": 3.7, "note": "To within 0.15 Å, its saddle is also that of this hop in another orientation, and they share its rate in the diffusion."}, {"hop": 3, "from form": 2, "to form": 1, "moves": ["Ru goes 1.21 Å, from Ru's site to off the sites", "Ru goes 1.07 Å along about ⟨2-11⟩, from off the sites to Ru's site"], "saddle, eV": {"r²SCAN": 0.37, "PBEsol": 0.35, "RPBE": 0.3}, "r²SCAN Vineyard prefactor from form 1, THz": 1.9}], "directions": {"in the basal plane": {"the hops in one period of r²SCAN's route, each in some orientation and sense": [2, 2, 1, 1], "limiting hop": {"r²SCAN": 2, "PBEsol": 2, "RPBE": 2}, "migration barrier, eV": {"r²SCAN": 0.26, "PBEsol": 0.27, "RPBE": 0.29, "spread": "0.03 eV, or 13% of their mean size"}, "activation energy, with its formation, eV": {"r²SCAN": 6.63, "PBEsol": 6.39, "RPBE": 6.01, "spread": "0.62 eV, or 10% of their mean size"}, "r²SCAN migration volume": -0.6, "rates": {"r²SCAN unstable mode, i THz": 1.8, "r²SCAN Vineyard prefactor from form 1, in the fixed cell, THz": 3.7, "modes too soft to be harmonic, which count as 1.0 THz, with a slightly unstable one negative": [0.5], "prefactor with thermal expansion, as used, THz": 2.9, "log10 of the passages over one such saddle each way, per second, over the number of defects in the lowest form": {"100 °C": {"r²SCAN": 9.0, "PBEsol": 8.9, "RPBE": 8.5, "spread": 0.5}, "300 °C": {"r²SCAN": 10.2, "PBEsol": 10.1, "RPBE": 9.9, "spread": 0.3}, "400 °C": {"r²SCAN": 10.6, "PBEsol": 10.5, "RPBE": 10.3, "spread": 0.3}}}, "log10 of the defect's own diffusion coefficient at 300 °C, in cm²/s": {"r²SCAN": -5.7, "PBEsol": -5.8, "RPBE": -6.0}, "limiting saddle, in r²SCAN": {"moving atoms": [{"element": "Ru", "off the straight line": 0.54, "neighbours": {"Al": "2 at 2.09, 4 at 2.55", "Ru": "2 at 2.58"}, "Bader charge": -2.62, "Bader volume": 22.2}], "structure": {"elements, in order": "Al75Ru51", "positions": [[-3.0734, -9.2276, -14.286], [-3.0605, -9.2385, -17.0498], [-3.0843, -9.2147, -11.5223], [-6.1296, -6.1313, -14.2472], [-6.142, -6.2261, -17.0584], [-6.1418, -6.1347, -11.5043], [-4.5831, -7.6534, -7.1871], [-4.6136, -7.6776, -9.9322], [-12.2649, -0.0537, -11.5483], [-3.0792, -6.1521, -14.2851], [-3.091, -6.1707, -17.0596], [-3.0711, -6.143, -11.515], [-1.5405, -7.6946, -7.143], [-1.5394, -7.6917, -9.914], [-9.2302, -0.0008, -11.515], [1.5362, -7.6993, -7.1439], [1.5281, -7.7083, -9.914], [-6.1447, 0.012, -11.5124], [4.5867, -7.72, -7.1818], [4.5988, -7.7166, -9.9247], [-3.0937, 0.0675, -11.5136], [-9.192, -3.0446, -14.2419], [-9.2849, -3.0338, -17.0238], [-9.2161, -3.0751, -11.4968], [-7.6698, -4.5911, -7.1819], [-7.6732, -4.6033, -9.9247], [-0.0719, -12.2962, -11.5136], [-6.1507, -3.0824, -14.2804], [-6.1741, -3.096, -17.0631], [-6.1372, -3.0656, -11.5119], [-4.6209, -4.6122, -7.1486], [-4.6041, -4.5987, -9.9172], [-4.6345, -4.6356, -4.3659], [-3.0849, -3.0763, -14.2916], [-3.0984, -3.0931, -17.0602], [-3.0616, -3.0626, -11.5089], [-1.5451, -4.618, -7.1421], [-1.5265, -4.6062, -9.9166], [-1.5541, -4.6261, -4.372], [1.5305, -4.6237, -7.143], [1.5413, -4.6367, -9.9067], [1.5175, -4.6129, -4.3793], [4.5669, -4.5713, -7.214], [4.625, -4.6295, -9.9372], [4.5769, -4.5814, -4.5094], [-7.6906, -1.5407, -7.1439], [-7.6816, -1.5326, -9.914], [-0.0165, -9.2451, -11.5124], [-4.6148, -1.5465, -7.1374], [-4.6011, -1.5231, -9.9201], [-4.6315, -1.5599, -4.3688], [-1.5658, -1.5675, -7.1041], [-1.471, -1.5552, -9.9154], [-1.5624, -1.5554, -4.3613], [1.5829, -1.5874, -7.072], [1.5728, -1.5773, -9.7765], [1.5247, -1.5292, -4.3488], [-7.6952, 1.536, -7.143], [-7.6981, 1.5349, -9.914], [-0.0036, -6.1597, -11.515], [-4.6526, 1.4948, -7.0989], [-4.6634, 1.5877, -9.8807], [-4.6221, 1.5189, -4.3538], [-1.5367, 1.5323, -7.029], [-2.0179, 2.0134, -9.5847], [-1.5371, 1.5326, -4.3269], [-0.0063, 0.0018, -0.1139], [-0.0059, 0.0015, -2.8161], [0.4751, -0.4795, -11.8442], [-7.7364, 4.5786, -7.1871], [-7.7123, 4.6091, -9.9322], [0.0492, -3.1249, -11.5483], [-4.6178, 4.6133, -7.143], [-4.6483, 4.6438, -9.9423], [-4.5875, 4.583, -4.3437], [-10.7427, -1.5535, -12.7727], [-3.092, -9.2042, -8.6563], [-6.2039, -6.1967, -19.9034], [-6.1404, -6.1413, -8.6586], [-4.6131, -7.6813, -12.7684], [-4.6122, -7.7102, -15.7818], [-10.7881, 1.5328, -12.7778], [-3.0679, -6.1349, -8.6671], [-1.5385, -7.6879, -12.7721], [-9.2264, 0.0, -8.6569], [1.525, -7.7164, -12.7619], [-6.1403, 0.0012, -8.6512], [-3.0952, -0.0174, -5.6274], [-3.0318, 0.038, -8.6686], [-1.556, -10.7664, -12.7902], [-9.2198, -3.0746, -8.6606], [-7.6798, -4.6019, -12.7705], [-7.7351, -4.6654, -15.8117], [1.5129, -10.7997, -12.757], [-6.1355, -3.0606, -8.6561], [-4.5991, -4.5969, -12.7729], [-4.6455, -4.6413, -15.815], [-3.1002, -3.0981, -5.6299], [-3.0559, -3.0517, -8.672], [-1.5373, -4.6017, -12.7778], [-9.2549, 3.0634, -8.6671], [1.549, -4.6472, -12.7727], [-6.1857, 3.0875, -8.6563], [-3.0643, 3.0598, -5.5768], [-3.2588, 3.2544, -8.4056], [-7.6735, -1.5294, -12.7619], [-0.0057, -9.2496, -8.6512], [-4.5902, -1.5174, -12.757], [3.0561, -9.2544, -8.6561], [-1.5005, -1.4933, -12.7604], [-1.5559, -1.5567, -1.5155], [1.7159, -1.7204, -13.0236], [1.5213, -1.5258, -1.5662], [-7.702, 1.534, -12.7721], [-0.0045, -6.1635, -8.6569], [-4.6235, 1.5516, -12.7902], [3.0702, -6.17, -8.6606], [-1.6033, 1.5989, -13.009], [-1.5348, 1.5303, -1.5773], [-0.0082, 0.0037, -5.5657], [-0.7715, 0.767, -10.7146], [-0.0159, -3.084, -5.6254], [0.0131, -3.085, -8.6388], [3.0568, -3.0613, -5.6293], [3.0929, -3.0974, -8.6567], [0.0603, -0.0648, 5.866]]}}}, "along c": {"the hops in one period of r²SCAN's route, each in some orientation and sense": [3, 2, 3], "limiting hop": {"r²SCAN": 3, "PBEsol": 3, "RPBE": 3}, "migration barrier, eV": {"r²SCAN": 0.37, "PBEsol": 0.35, "RPBE": 0.3, "spread": "0.07 eV, or 19% of their mean size"}, "activation energy, with its formation, eV": {"r²SCAN": 6.74, "PBEsol": 6.47, "RPBE": 6.02, "spread": "0.72 eV, or 11% of their mean size"}, "r²SCAN migration volume": 1.7, "rates": {"r²SCAN unstable mode, i THz": 1.5, "r²SCAN Vineyard prefactor from form 1, in the fixed cell, THz": 1.9, "modes too soft to be harmonic, which count as 1.0 THz, with a slightly unstable one negative": [0.5], "prefactor with thermal expansion, as used, THz": 3.7, "log10 of the passages over one such saddle each way, per second, over the number of defects in the lowest form": {"100 °C": {"r²SCAN": 7.6, "PBEsol": 7.9, "RPBE": 8.5, "spread": 0.9}, "300 °C": {"r²SCAN": 9.3, "PBEsol": 9.5, "RPBE": 9.9, "spread": 0.6}, "400 °C": {"r²SCAN": 9.8, "PBEsol": 10.0, "RPBE": 10.3, "spread": 0.5}}}, "log10 of the defect's own diffusion coefficient at 300 °C, in cm²/s": {"r²SCAN": -5.3, "PBEsol": -5.2, "RPBE": -5.0}, "limiting saddle, in r²SCAN": {"moving atoms": [{"element": "Ru", "off the straight line": 0.12, "neighbours": {"Ru": "1 at 2.21, 1 at 2.77", "Al": "1 at 2.27, 1 at 2.29, 1 at 2.31, 1 at 2.57, 1 at 2.63"}, "Bader charge": -2.29, "Bader volume": 22.0}, {"element": "Ru", "off the straight line": 0.2, "neighbours": {"Ru": "1 at 2.21, 1 at 2.32", "Al": "1 at 2.28, 1 at 2.37, 1 at 2.65, 1 at 2.78"}, "Bader charge": -1.45, "Bader volume": 19.3}], "structure": {"elements, in order": "Al75Ru51", "positions": [[-3.0715, -9.2388, -17.0891], [-3.0229, -9.184, -11.5336], [-6.1706, -6.1445, -14.2777], [-6.1065, -6.2108, -16.9821], [-6.1608, -6.1508, -11.5126], [-4.6059, -7.6976, -7.1405], [-4.6126, -7.6889, -9.9237], [-12.2947, -0.0153, -11.5087], [-3.1035, -6.1007, -14.2902], [-3.0642, -6.1506, -17.0635], [-3.0664, -6.1275, -11.4966], [-1.538, -7.653, -7.1113], [-1.539, -7.6631, -9.8739], [-9.2358, 0.0094, -11.5155], [1.5348, -7.6878, -7.1445], [1.5263, -7.6941, -9.9265], [-6.1587, -0.0063, -11.5194], [4.6235, -7.7114, -7.1539], [4.6135, -7.7012, -9.9223], [-3.095, -0.0325, -11.5146], [-9.2322, -3.0727, -14.2162], [-9.2444, -2.9203, -16.8018], [-9.2238, -3.1108, -11.5222], [-7.6596, -4.721, -7.1435], [-7.6183, -4.7038, -9.9767], [0.3229, -12.5749, -11.4304], [-6.1458, -3.0856, -14.2839], [-6.1829, -3.0208, -17.0519], [-6.1506, -3.0793, -11.5287], [-4.6169, -4.6067, -7.1495], [-4.6148, -4.6111, -9.9126], [-4.6129, -4.6172, -4.3678], [-3.081, -3.0754, -14.2877], [-3.0792, -3.074, -17.0575], [-3.0765, -3.0767, -11.5226], [-1.5377, -4.6178, -7.1356], [-1.535, -4.6008, -9.8969], [-1.5385, -4.6126, -4.3719], [1.5386, -4.6125, -7.1402], [1.5486, -4.6031, -9.9056], [1.5396, -4.6137, -4.3642], [4.5748, -4.7619, -7.1401], [4.5746, -4.6582, -9.9577], [4.319, -4.853, -4.2729], [-7.4358, -1.3258, -7.1851], [-7.6709, -1.5142, -9.9708], [-0.0685, -9.1862, -11.5471], [-4.6049, -1.5374, -7.1402], [-4.6135, -1.5536, -9.9133], [-4.6232, -1.5468, -4.3725], [-1.5406, -1.5307, -7.1399], [-1.5375, -1.5452, -9.9139], [-1.5416, -1.537, -4.3758], [1.5071, -1.5227, -7.1333], [1.5401, -1.5625, -9.9116], [1.5369, -1.55, -4.3665], [-7.6746, 1.5701, -7.1447], [-7.7043, 1.5356, -9.9175], [-0.0089, -6.1351, -11.5001], [-4.6095, 1.5413, -7.1297], [-4.6722, 1.4761, -9.8382], [-4.616, 1.5375, -4.3619], [-1.5389, 1.5182, -7.1562], [-1.5379, 1.5379, -9.9549], [-1.546, 1.5272, -4.3907], [-0.0081, -0.0191, -0.0103], [-0.0004, -0.0092, -2.7794], [0.023, -0.0367, -11.515], [-7.6897, 4.6149, -7.1428], [-7.6951, 4.6161, -9.9124], [0.0022, -3.0791, -11.5206], [-4.627, 4.6053, -7.1371], [-4.5994, 4.6702, -9.8948], [-4.6139, 4.6131, -4.3875], [-3.4145, -8.8964, -14.3147], [-10.7668, -1.541, -12.7511], [-3.1075, -9.1734, -8.5705], [-6.0934, -6.2194, -19.9824], [-6.1425, -6.1697, -8.6642], [-4.6578, -7.6421, -12.7155], [-4.6511, -7.6611, -15.8459], [-10.7684, 1.5447, -12.7638], [-3.0796, -6.1383, -8.6509], [-1.5521, -7.6096, -12.8076], [-9.2366, -0.03, -8.6392], [1.5518, -7.6678, -12.7391], [-6.1366, 0.0142, -8.6759], [-3.0852, -0.0073, -5.6315], [-3.0697, -0.0002, -8.6641], [-1.5007, -11.3008, -11.8623], [-9.1573, -3.1803, -8.9031], [-7.6836, -4.6324, -12.7977], [-7.6962, -4.6069, -15.8307], [1.4756, -10.7849, -12.7609], [-6.1646, -3.0868, -8.6673], [-4.6182, -4.6116, -12.769], [-4.6218, -4.6029, -15.8111], [-3.0878, -3.0769, -5.6262], [-3.0762, -3.0702, -8.644], [-1.5362, -4.5994, -12.7713], [-9.2325, 3.0716, -8.658], [1.5408, -4.617, -12.7661], [-6.1548, 3.0846, -8.6622], [-3.0884, 3.0608, -5.6473], [-3.0833, 3.0775, -8.6698], [-7.6902, -1.5353, -12.7527], [0.0249, -9.1742, -8.5675], [-4.6195, -1.5446, -12.7791], [3.0738, -9.2285, -8.6606], [-1.5371, -1.5553, -12.7763], [-1.541, -1.5473, -1.52], [1.5453, -1.55, -12.7751], [1.5342, -1.5376, -1.5133], [-7.6925, 1.5448, -12.7622], [0.0052, -6.1379, -8.6511], [-4.6653, 1.4848, -12.8268], [3.0697, -6.1631, -8.6737], [-1.5339, 1.4616, -12.7556], [-1.5343, 1.5334, -1.5271], [-0.0029, -0.0058, -5.629], [-0.0096, -0.0003, -8.6658], [0.0074, -3.0783, -5.6237], [0.0077, -3.0705, -8.6411], [3.1456, -3.0747, -5.6142], [3.1074, -3.0696, -8.6211], [-1.6802, -10.2819, -13.8144]]}}}}, "for reference, copper's vacancy, calculated alike": {"migration barrier, eV": {"r²SCAN": 0.81, "PBEsol": 0.82, "RPBE": 0.69}, "activation energy, with its formation, eV": {"r²SCAN": 1.96, "PBEsol": 2.07, "RPBE": 1.68}}, "doubts": ["Some of these results are doubtful; see the notes after them."], "notes_on_the_results": {"doubts": ["The potential's search left paths untried or unsettled that might be lower.", "The search found other magnetic states, lower by up to 0.04 eV in r²SCAN. Their energies are used, but their structures weren't relaxed again. r²SCAN tends to overstate metals' magnetism.", "Among the single defects, which set the chemical potentials: The search found other magnetic states, lower by up to 0.53 eV in r²SCAN, 0.19 eV in PBEsol and 0.26 eV in RPBE. Their energies are used, but their structures weren't relaxed again. r²SCAN tends to overstate metals' magnetism."]}, "run_times": ["r²SCAN relaxation of the crystal, and its stresses in each functional, in our DFT code (5 atoms): 140 s on 16 vCPUs (AMD EPYC).", "r²SCAN relaxation in our DFT code (125 atoms): 15 s on 16 vCPUs (AMD EPYC).", "r²SCAN single point, with a search for lower electronic states, in our DFT code (125 atoms): 204 s on 16 vCPUs (AMD EPYC).", "PBEsol single point, with a search for lower electronic states, in our DFT code, 6 runs (125 to 126 atoms): 15 to 23 s each on one H200.", "RPBE single point, with a search for lower electronic states, in our DFT code, 6 runs (125 to 126 atoms): 14 to 25 s each on one H200.", "r²SCAN vibrations in our DFT code, 5 runs (125 to 126 atoms): 15 to 675 s each on one H200.", "search for forms and paths on a learned potential (126 atoms): 16,126 s on 16 vCPUs (AMD EPYC).", "r²SCAN single points on proposed structures in our DFT code, 4 runs (126 atoms): 7 to 23 s each on one H200.", "r²SCAN relaxation in our DFT code, 5 runs (126 atoms): 8 to 22 s each on one H200.", "r²SCAN climbing-image elastic band in our DFT code, 5 runs (126 atoms): 23 to 49 s each on one H200.", "r²SCAN single point, with a search for lower electronic states, in our DFT code, 5 runs (126 atoms): 18 to 30 s each on one H200."]}